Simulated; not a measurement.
{"reaction": "Zn(C2H5)2 + Si2Cl6 → Zn(SiCl3)(C2H5) + SiCl3CH2CH3", "what": "Silylation in the gas: C2H5 on Zn changes places with SiCl3 on the Si of Si2Cl6.", "about": "One reaction of two uncharged molecules in the gas. The first is a precursor for atomic layer or chemical vapour deposition, a fragment of one or the product of its earlier exchanges, and the other a co-reactant, etchant, by-product or radical that it may meet. Such reactions run where doses overlap, and are only analogues of those on a surface. The reaction was listed by rule, so the same pair may react faster in another way, and its molecules may never have been made. Each is taken as a monomer, though some, such as BH3 and many of Al's, dimerise. Formulas show which atoms are joined, and no multiple bonds.", "method": {"program": "PySCF 2.15.1, in Gaussian basis sets with density fitting. Elements beyond Kr have scalar-relativistic core potentials, and lighter ones no relativity.", "search": "The learned potential OrbMol-v2 searched each molecule's shapes, conformers and spins. It sought the path from random guesses with the bonds half made, and by drawing the free molecules together, and followed each saddle down on both sides. Isomers of one complex are taken to interconvert freely.", "structures": "The lowest few forms of each molecule and the lowest path's saddles were relaxed in ωB97X-D3(BJ), in def2-TZVP with def2-SVP on C and H. So were that path's intermediates, and the reactants' complex and the deepest one where the potential binds them by over 34 kJ/mol, in one whole spin. That functional also gave the harmonic vibrations (by finite differences), the dipoles, the Mayer bond orders and the Hirshfeld charges, whose free atoms are spherical, spin-restricted Hartree–Fock ones.", "energies": "Single points on those structures in def2-TZVPD, with no counterpoise correction. ωB97M-V is the main method, and each molecule has the spin that is lowest in it. Open shells are unrestricted, and so is a singlet saddle, pair's complex or molecule with a partly filled d shell, where ωB97X-D3(BJ) finds that lower. Those states were tested for stability only in that functional, from which the others start. The d⁰ molecules of Cr, Ru and Os were tested too, unless a doubt says otherwise, but are taken as open shells only where all four functionals prefer that by 8 kJ/mol or more, since exact exchange favours it. Other singlet molecules are restricted and untested. r²SCAN has no exact exchange, and usually puts barriers too low. Spin–orbit coupling is left out, but for the levels of free O, OH and halogen atoms, which are from separate first-order PBE0 runs in our DFT code.", "CCSD(T)": "On restricted Hartree–Fock orbitals with a frozen core, in def2-TZVPP, plus MP2's change on going to def2-QZVPP. It isn't extrapolated to a complete basis. Transition metals' outer s and p shells, and the d shells of Ga to Br and In to I, are correlated in these valence bases with no counterpoise correction, which overbinds their saddles and complexes (by up to 26 kJ/mol, or 39%, in a few tests in MP2).", "thermal_terms": "Ideal gases at 1 bar, of rigid rotors with unscaled harmonic vibrations, each in one conformer. The entropy of modes under about 100 cm⁻¹ is damped by Grimme's formula. All the methods share these terms."}, "known_errors": ["Against measurements on small molecules, ωB97M-V missed three of our five marks. Its reaction enthalpies are off by 7 kJ/mol on average (8%) in 27 cases with no transition metal, which passed, and by 20 (24%) in 14 with one, which missed. Its 16 rates of abstraction are off threefold on average, which passed. Its 12 other rates are off twentyfold, and their changes between like cases by 106%, which missed. The worst are its only two of transition metals: Ti(NMe2)4 with NH3 is ten million times too slow, for no known reason, and Fe(CO)4 with H2, which changes spin, 20,000 times too fast. Its 20 activation energies are off by 7 kJ/mol (42%), which missed. In that order CCSD(T), which lacks that Ti case, is off by 6%, 16%, elevenfold, eightfold and 21%. Four more cases have no calculated rate. Nearly all the rates are of silanes and germanes, and none is of Mo, W, Ru, Rh or Ir, nor of an exchange between centres, a silylation, an addition to an oxo or a transfer of O.", "In 47 random cases with a rate, most of them small, a separate search from other random starts gave one over ten times higher in 1 (2%), by 300,000 times, and over ten times lower in 2.", "DFT refines only the potential's lowest saddle for a stage, unless that fails. "], "molecules": {"Zn(C2H5)2": {"spin": "singlet", "reacting_bonds": ["Zn–C 1.96 Å, order 0.97"], "charges_e": ["Zn +0.48"], "dipole_D": 0.13, "symmetry_number": 2}, "Si2Cl6": {"spin": "singlet", "reacting_bonds": ["Si–Si 2.31 Å, order 0.90"], "charges_e": ["Si +0.24"], "dipole_D": 0.0, "symmetry_number": 6}, "Zn(SiCl3)(C2H5)": {"spin": "singlet", "reacting_bonds": ["Zn–Si 2.36 Å, order 0.85"], "charges_e": ["Zn +0.44"], "dipole_D": 2.83, "symmetry_number": 1}, "SiCl3CH2CH3": {"spin": "singlet", "reacting_bonds": ["Si–C 1.84 Å, order 1.13"], "charges_e": ["Si +0.36"], "dipole_D": 2.16, "symmetry_number": 1}}, "reaction_enthalpy_at_298_K_kJ_mol": {"ωB97M-V": -84.5, "PW6B95-D3(BJ)": -79.3, "PBE0-D3(BJ)": -77.6, "r²SCAN-D4": -75.6, "CCSD(T)": -72.4, "range": "12.1 kJ/mol, 16% of their mean size", "signs": "agree"}, "of_which_zero_point_kJ_mol": 3.3, "reaction_entropy_at_298_K_J_mol_K": 14.9, "ωB97M-V_reaction_free_energy_at_1_bar_kJ_mol": {"100 °C": -90.3, "200 °C": -92.2, "300 °C": -94.0, "400 °C": -96.0}, "paths": [{"whole_spin": "singlet", "tries": 288, "path": "None was found, which doesn't show that the reaction is slow.", "lowest_complexes_found": [{"what": "the products' complex", "enthalpy_over_the_free_reactants_at_298_K_kJ_mol": {"ωB97M-V": -113.5, "PW6B95-D3(BJ)": -109.8, "PBE0-D3(BJ)": -105.5, "r²SCAN-D4": -102.2, "range": "11.3 kJ/mol, 10% of their mean size", "signs": "agree"}, "entropy_at_298_K_J_mol_K": -170.6, "parting": ["Zn–C 4.85 Å, order 0.00", "Si–Si 4.49 Å, order 0.00"], "forming": ["Zn–Si 2.35 Å, order 0.84", "Si–C 1.84 Å, order 1.15"], "charge_on_the_first_reactants_atoms_e": 0.1}]}], "run_times": ["search over shapes, conformers and spins, with the learned potential OrbMol-v2, 4 runs (8 to 15 atoms): 16 to 30 s each on 4 vCPUs (AMD EPYC).", "ωB97X-D3(BJ) relaxations and vibrations, and single points in four functionals, in PySCF, 4 runs (8 to 15 atoms): 303 to 738 s each on 8 vCPUs (AMD EPYC).", "search for a reaction's path, with the learned potential OrbMol-v2, 2 runs (23 atoms): 955 to 1,535 s each on 16 vCPUs (AMD EPYC).", "ωB97X-D3(BJ) relaxation of a complex, its vibrations, and single points in four functionals, in PySCF (23 atoms): 3,499 s on 32 vCPUs (AMD EPYC).", "CCSD(T) in a triple-zeta basis, and MP2 in that and a quadruple-zeta one, in PySCF, 4 runs (8 to 15 atoms): 678 to 3,967 s each on 16 vCPUs (AMD EPYC)."]}